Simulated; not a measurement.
{"formula": "Fr2NaScCl6", "space_group": "Fm-3m", "property": "orbital make-up of the electronic states", "method": {"name": "r²SCAN+rVV10, with Löwdin's projections of the states", "program": "our DFT code", "known_error": "In our tests on 61 crystals, our DFT code and VASP agreed within 0.05 eV on a centre and 1 point on a share nine times in ten, but another choice of orbitals often changes a share by 10 to 60% of itself, and typically moves a centre by 0.1 eV, or by 0.3 for an early metal's d and 0.7 for a metal's p."}, "notes": ["Our DFT code projects the states on free atoms' orbitals, made orthogonal by Löwdin's method, and our own script averages over energy, so counts and shares are approximate.", "A shell's centre is the mean energy of the middle 80% of its filled states, over all its element's atoms, and its marks are the means around their 10% and 90% points. Its count includes its share of the bonds, so a formally empty shell has one too.", "Energies are from the valence-band top, and states are counted down to −17 eV. A shell may have gaps between its marks, so its centre is a mean and needn't be a level. Weight in a distant band can pull a mark far out, and the centre too.", "The shares of the highest filled and the lowest empty state are means over any states that are degenerate with them. Those within 0.3 eV can differ, since a flatter band nearby can outweigh that state.", "The rest of the states lies in shells that aren't named, such as most elements' outer s, or in no orbital, as between the atoms. Most metals' empty p shells aren't projected on, so their neighbours' counts and shares take in part of that weight.", "The d shell of Sc is wide enough to take in part of the neighbours' states, so its weight in the filled states can be too high.", "The values leave out spin–orbit coupling.", "The remaining notes are on the crystal's structure and ground state.", "Nearly all the compounds of Fr from which the hull is built are copies of like elements' compounds, so a missing competing phase is likelier than usual.", "The gap of a halide in r²SCAN+rVV10 is typically 25 to 35% too narrow, by our tests."], "structure": {"cell": {"a": 10.484}, "sites": [["Fr", "8c", 0.25, 0.25, 0.25], ["Na", "4a", 0, 0, 0], ["Sc", "4b", 0.5, 0.5, 0.5], ["Cl", "24e", 0.2624, 0, 0]], "relaxed_in": "r²SCAN+rVV10", "starting_structure": "a guess, made by putting other elements into another crystal's structure, with its cell estimated from like compounds, by learned potentials and a fit to DFT's volumes"}, "values": {"filled_shells": {"Sc 3d": {"electrons_per_atom": 1.5, "centre_eV": null, "lower_mark_eV": null, "upper_mark_eV": -1.3}, "Cl 3p": {"electrons_per_atom": 5.6, "centre_eV": -1.1, "lower_mark_eV": -2.3, "upper_mark_eV": -0.2}}, "shares_within_0.3_eV_of_the_valence_band_top_percent": {"Cl 3p": 98, "the rest": 2}, "shares_within_0.3_eV_of_the_conduction_band_bottom_percent": {"Sc 3d": 86, "Cl 3p": 9, "the rest": 4}, "shares_of_the_highest_filled_state_percent": {"Cl 3p": 100}, "shares_of_the_lowest_empty_state_percent": {"Sc 3d": 87, "Cl 3p": 6, "the rest": 7}}, "ground_state": {"method": "r²SCAN+rVV10", "program": "our DFT code", "energy_above_hull_meV_per_atom": 0, "magnetic_order": "none"}, "notes_on_the_results": {"notes": ["Part of Sc 3d lies far down, among the s bands, which pull its lower mark down to −10.8 eV, and can pull its centre too, which comes out at −2.35 eV, so neither is given as a value."]}, "run_times": {"this_property": ["Our DFT code, r²SCAN+rVV10 single point with density of states (10 atoms, 4×4×4 k-mesh, 9×9×9 k-mesh for the density of states): 16 s on 16 vCPUs (Intel Xeon)."]}}